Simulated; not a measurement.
{"subject": "Diffusion of Pd along the Σ5 (310)[001] symmetric tilt boundary of Rh (fcc)", "series": ["Solutes and the host's own atoms diffusing along the Σ5 (310)[001] symmetric tilt boundary of Rh (fcc), in which the moving element changes", "Diffusion of Pd along grain boundaries of Rh (fcc), in which the boundary changes", "Diffusion of Pd along the Σ5 (310)[001] symmetric tilt boundary of metals, in which the host changes"], "method": "Plane-wave PAW r²SCAN in our DFT code, at a cutoff of 450 eV, with no spin–orbit coupling, zero-point energy, tunnelling or entropy. The periodic cell has 152 sites and one defect, 9.7 Å from its images. Its size is fixed, as are the atoms at its second boundary, 11.8 Å away. The perfect crystal's cell has 108 sites, and meshes that are about as dense. A learned potential proposed the defect's forms and the hops between them, some of several atoms at once, within about 4.5 Å of the boundary. An optimiser of ours then relaxed on r²SCAN's forces the forms that might be lowest, and the forms and saddles of the lowest routes, aiming at 0.03 eV/Å, on 4 k-points and with a Gaussian smearing of 0.25 eV. Those runs had no spin. It passed by those of the host's hops that the potential, corrected by the case's DFT results, put about 0.3 eV or more under their route's top. Hops in which atoms pass from site to site in a ring round the cell were left out. Each relaxed hop was traced from end to end, in steps that move no atom by more than about 1 Å, so a short one may have no points but its ends and its top. No frequencies were calculated. Each energy is a single point on 28 k-points, with a search for lower electronic states, extrapolated from a smearing of 0.15 eV. There the program solves a few k-points and interpolates to the rest, and the search's trials take a coarser mesh. The other methods are such single points on r²SCAN's deciding structures, on 28 k-points, scaled to their own volume of Rh: PBEsol (360 eV, lengths × 0.9943) and RPBE (360 eV, lengths × 1.0142). Lengths, charges and moments are r²SCAN's. A route is a chain of hops that carries Pd on without end, at least partly along the named direction, and its migration barrier is its highest point over that defect's lowest form. A guest and its vacancy or extra atom travel together, within about half the cell's width, so routes on which they part are left out. Each activation energy counts from the lowest state in its own cell, so where the boundary binds the mover it can have a higher one than the crystal and still carry more. An activation energy adds the cost of forming that defect from the lowest state of Pd in the same cell, with the host's atoms taken from or given to the perfect crystal.", "known_errors": "In random cases without a gap, a second search, twice as hard and on another potential, changed the easiest direction's value by 0.03 eV on average (2% of the mean value), and by over 0.1 eV in 4 of 32, and the other direction's by 0.02 eV on average (1% of the mean value), and by over 0.1 eV in 3 of 32. In tests, mostly of metals' grain boundaries, a new search in a cell of about twice the area changed the easiest direction's value by 0.15 eV on average (8% of the mean value), and by over 0.1 eV in 7 of 12, and the other direction's by 0.13 eV on average (6% of the mean value), and by over 0.1 eV in 3 of 11. One ordered boundary or interface at 0 K isn't a real one, which is more disordered and has many routes.", "lab_check": "This sort missed its lab check, of activation energies in metals. Differences between guests in one metal were off by 0.41 eV, or 148% of their measured size. Differences between metals' self-diffusion were off by 0.50 eV, or 54% of their measured size. Most guests' measurements are of the triple product, which includes segregation, and were compared with the route's top over the guest in the perfect crystal. The median of three of our higher-energy boundaries stood for a polycrystal. Each was taken in its easiest direction, though a real polycrystal needs the harder ones too.", "clean_boundary": {"method": "r²SCAN", "crystal": "fcc", "sigma": 5, "disorientation_deg": 36.87, "energy_J_m2": 1.458, "excess_volume_A": 0.35, "work_of_separation_J_m2": 4.14, "roomiest_hole_radius_A": 2.08, "roomiest_hole_radius_in_the_bulk_A": 1.9, "repeat_in_coincidence_cells": 1, "found_by": "A search of 3,467 trials on interatomic potentials, ranked by the learned PET-MAD, varied the grains' slide, the boundary's number of atoms and its repeat, at the crystal's composition. r²SCAN relaxed the lowest candidates, and this is the lowest of those that ended soundly, or the simplest that ties with it."}, "doubts": ["Some of these results are doubtful; see the notes after them."], "in_the_perfect_crystal": [{"defect": "Pd on a site", "searched": {"PET-MAD": {"starts": 5, "forms": 1}, "r²SCAN": {"forms": 1}}, "forms": [{"form": "A", "Pd": {"neighbours_A": {"Rh": [2.71, 2.71, 2.71, 2.71, 2.71, 2.71, 2.71, 2.71, 2.71, 2.71, 2.71, 2.71]}, "next_atom_beyond_those_A": 3.79, "Voronoi_volume_A3": 14.0, "from_the_nearest_Rh_site_A": 0.0, "Bader_charge_e": -0.09}, "over_the_lowest_form_eV": {"r²SCAN": 0.0}}], "lowest_form_over_the_lowest_state_of_Pd_here_eV": {"r²SCAN": 0.0, "PBEsol": 0.0, "RPBE": 0.0}}, {"defect": "Pd in place of Rh, with one Rh vacancy", "searched": {"PET-MAD": {"starts": 20, "forms": 5, "paths": 15}, "r²SCAN": {"forms": 4, "paths": 2, "further_tops_looked_at": 4}}, "forms": [{"form": "A", "Pd": {"neighbours_A": {"Rh": [2.66, 2.66, 2.66, 2.66, 2.7, 2.7, 2.73, 2.73, 2.73, 2.73, 2.78]}, "next_atom_beyond_those_A": 3.71, "Voronoi_volume_A3": 15.1, "from_the_nearest_Rh_site_A": 0.08, "Bader_charge_e": -0.08}, "emptiest_Rh_site_before_it_was_emptied": {"neighbours_A": {"Rh": [2.69, 2.69, 2.69, 2.69, 2.69, 2.69, 2.69, 2.69, 2.69, 2.69, 2.69, 2.69]}, "next_atom_beyond_those_A": 3.8, "Voronoi_volume_A3": 13.7}, "nearest_atom_to_that_site_now_A": 2.61, "Pd_to_that_A": 2.61, "over_the_lowest_form_eV": {"r²SCAN": 0.0}}, {"form": "B", "Pd": {"neighbours_A": {"Rh": [2.7, 2.7, 2.7, 2.7, 2.7, 2.71, 2.71, 2.71, 2.72, 2.72, 2.72, 2.72]}, "next_atom_beyond_those_A": 3.79, "Voronoi_volume_A3": 14.1, "from_the_nearest_Rh_site_A": 0.01, "Bader_charge_e": -0.09}, "emptiest_Rh_site_before_it_was_emptied": {"neighbours_A": {"Rh": [2.69, 2.69, 2.69, 2.69, 2.69, 2.69, 2.69, 2.69, 2.69, 2.69, 2.69, 2.69]}, "next_atom_beyond_those_A": 3.8, "Voronoi_volume_A3": 13.7}, "nearest_atom_to_that_site_now_A": 2.63, "Pd_to_that_A": 4.65, "over_the_lowest_form_eV": {"r²SCAN": 0.06}}, {"form": "C", "Pd": {"neighbours_A": {"Rh": [2.7, 2.7, 2.71, 2.71, 2.71, 2.71, 2.71, 2.71, 2.71, 2.71, 2.72, 2.72]}, "next_atom_beyond_those_A": 3.79, "Voronoi_volume_A3": 14.1, "from_the_nearest_Rh_site_A": 0.0, "Bader_charge_e": -0.09}, "emptiest_Rh_site_before_it_was_emptied": {"neighbours_A": {"Rh": [2.69, 2.69, 2.69, 2.69, 2.69, 2.69, 2.69, 2.69, 2.69, 2.69, 2.69, 2.69]}, "next_atom_beyond_those_A": 3.8, "Voronoi_volume_A3": 13.7}, "nearest_atom_to_that_site_now_A": 2.64, "Pd_to_that_A": 6.01, "over_the_lowest_form_eV": {"r²SCAN": 0.1}}], "lowest_form_over_the_lowest_state_of_Pd_here_eV": {"r²SCAN": 1.71, "PBEsol": 1.94, "RPBE": 1.59}, "main_hops": [{"hop": 1, "between_forms": ["A", "A"], "atoms_that_move_A": [["Pd", 2.53]], "Pd_at_the_top": {"neighbours_A": {"Rh": [2.49, 2.49, 2.49, 2.49, 2.92, 2.93, 2.93, 2.93]}, "next_atom_beyond_those_A": 3.52, "Voronoi_volume_A3": 17.5, "Bader_charge_e": -0.01}, "top_over_its_two_ends_eV": {"r²SCAN": [1.47, 1.47]}, "top_over_the_lowest_form_eV": {"r²SCAN": 1.47}}, {"hop": 2, "between_forms": ["A", "B"], "atoms_that_move_A": [["Rh", 2.59]], "Rh_at_the_top": {"neighbours_A": {"Rh": [2.46, 2.46, 2.46, 2.47, 2.89, 2.9, 2.91, 2.92]}, "next_atom_beyond_those_A": 3.49, "Voronoi_volume_A3": 17.2, "Bader_charge_e": 0.08}, "top_over_its_two_ends_eV": {"r²SCAN": [1.86, 1.8]}, "top_over_the_lowest_form_eV": {"r²SCAN": 1.86}}], "lowest_route_in_any_direction": {"hops_in_a_repeat": 7, "repeat_A": 2.69, "highest_hop": 2, "migration_barrier_eV": {"r²SCAN": 1.86, "PBEsol": 2.0, "RPBE": 1.72}}}, {"defect": "Pd as an interstitial, or on a site beside an interstitial Rh atom", "not_calculated": "The learned potential put this defect's forms, and any routes that it found, over 1 eV above another's."}], "at_the_boundary": [{"defect": "Pd on a site", "searched": {"PET-MAD": {"starts": 23, "forms": 7}, "r²SCAN": {"forms": 2}}, "forms": [{"form": "A", "Pd": {"height_A": 0.89, "neighbours_A": {"Rh": [2.7, 2.7, 2.73, 2.74, 2.77, 2.77, 2.8, 2.81, 2.82, 2.86]}, "next_atom_beyond_those_A": 3.21, "Voronoi_volume_A3": 16.5, "from_the_nearest_Rh_site_A": 0.1, "Bader_charge_e": -0.05}, "over_the_lowest_form_eV": {"r²SCAN": 0.0}}], "lowest_form_over_the_lowest_state_of_Pd_here_eV": {"r²SCAN": 0.0, "PBEsol": 0.0, "RPBE": 0.0}}, {"defect": "Pd in place of Rh, with one Rh vacancy", "searched": {"PET-MAD": {"starts": 167, "forms": 153, "paths": 485}, "r²SCAN": {"forms": 19, "paths": 15, "further_tops_looked_at": 15}}, "forms": [{"form": "A", "Pd": {"height_A": 0.25, "neighbours_A": {"Rh": [2.67, 2.67, 2.75, 2.75, 2.78, 2.79, 2.8, 2.81, 2.83]}, "next_atom_beyond_those_A": 3.29, "Voronoi_volume_A3": 17.8, "from_the_nearest_Rh_site_A": 0.37, "Bader_charge_e": -0.1}, "emptiest_Rh_site_before_it_was_emptied": {"height_A": 1.77, "neighbours_A": {"Rh": [2.45, 2.6, 2.63, 2.63, 2.64, 2.64, 2.67, 2.67, 2.72, 2.72]}, "next_atom_beyond_those_A": 3.56, "Voronoi_volume_A3": 14.3}, "nearest_atom_to_that_site_now_A": 2.09, "Pd_to_that_A": 2.09, "over_the_lowest_form_eV": {"r²SCAN": 0.0}}, {"form": "B", "Pd": {"height_A": 0.85, "neighbours_A": {"Rh": [2.7, 2.72, 2.72, 2.79, 2.79, 2.81, 2.82, 2.84, 2.84, 2.91, 3.17, 3.31]}, "next_atom_beyond_those_A": 3.41, "Voronoi_volume_A3": 16.7, "from_the_nearest_Rh_site_A": 0.17, "Bader_charge_e": -0.05}, "emptiest_Rh_site_before_it_was_emptied": {"height_A": 1.77, "neighbours_A": {"Rh": [2.45, 2.6, 2.63, 2.63, 2.64, 2.64, 2.67, 2.67, 2.72, 2.72]}, "next_atom_beyond_those_A": 3.56, "Voronoi_volume_A3": 14.3}, "nearest_atom_to_that_site_now_A": 2.18, "Pd_to_that_A": 4.63, "over_the_lowest_form_eV": {"r²SCAN": 0.0}}, {"form": "C", "Pd": {"height_A": 0.9, "neighbours_A": {"Rh": [2.64, 2.72, 2.72, 2.75, 2.76, 2.76, 2.8, 2.83, 2.84]}, "next_atom_beyond_those_A": 3.15, "Voronoi_volume_A3": 17.2, "from_the_nearest_Rh_site_A": 0.1, "Bader_charge_e": -0.06}, "emptiest_Rh_site_before_it_was_emptied": {"height_A": 1.77, "neighbours_A": {"Rh": [2.45, 2.6, 2.63, 2.63, 2.64, 2.64, 2.67, 2.67, 2.72, 2.72]}, "next_atom_beyond_those_A": 3.56, "Voronoi_volume_A3": 14.3}, "nearest_atom_to_that_site_now_A": 2.2, "Pd_to_that_A": 2.72, "over_the_lowest_form_eV": {"r²SCAN": 0.02}}, {"form": "D", "Pd": {"height_A": 0.75, "neighbours_A": {"Rh": [2.66, 2.7, 2.72, 2.75, 2.77, 2.83, 2.91, 2.97, 3.03, 3.09, 3.1, 3.25, 3.34]}, "next_atom_beyond_those_A": 3.65, "Voronoi_volume_A3": 17.6, "from_the_nearest_Rh_site_A": 0.32, "Bader_charge_e": -0.06}, "emptiest_Rh_site_before_it_was_emptied": {"height_A": 0.58, "neighbours_A": {"Rh": [2.45, 2.59, 2.59, 2.6, 2.61, 2.7, 2.7, 2.72, 2.72]}, "next_atom_beyond_those_A": 3.22, "Voronoi_volume_A3": 14.4}, "nearest_atom_to_that_site_now_A": 2.26, "Pd_to_that_A": 2.49, "over_the_lowest_form_eV": {"r²SCAN": 0.13}}, {"form": "E", "Pd": {"height_A": 0.56, "neighbours_A": {"Rh": [2.46, 2.61, 2.62, 2.62, 2.65, 2.71, 2.74, 2.76, 2.77]}, "next_atom_beyond_those_A": 3.19, "Voronoi_volume_A3": 14.9, "from_the_nearest_Rh_site_A": 0.03, "Bader_charge_e": -0.14}, "emptiest_Rh_site_before_it_was_emptied": {"height_A": 0.58, "neighbours_A": {"Rh": [2.45, 2.59, 2.59, 2.6, 2.61, 2.7, 2.7, 2.72, 2.72]}, "next_atom_beyond_those_A": 3.22, "Voronoi_volume_A3": 14.4}, "nearest_atom_to_that_site_now_A": 2.25, "Pd_to_that_A": 4.98, "over_the_lowest_form_eV": {"r²SCAN": 0.47}}, {"form": "F", "Pd": {"height_A": 0.58, "neighbours_A": {"Rh": [2.48, 2.61, 2.63, 2.65, 2.66, 2.72, 2.75, 2.78, 3.16, 3.25]}, "next_atom_beyond_those_A": 3.7, "Voronoi_volume_A3": 16.8, "from_the_nearest_Rh_site_A": 0.07, "Bader_charge_e": -0.12}, "emptiest_Rh_site_before_it_was_emptied": {"height_A": 0.99, "neighbours_A": {"Rh": [2.7, 2.7, 2.72, 2.72, 2.72, 2.72, 2.73, 2.73, 2.73, 2.77]}, "next_atom_beyond_those_A": 3.31, "Voronoi_volume_A3": 16.0}, "nearest_atom_to_that_site_now_A": 2.65, "Pd_to_that_A": 2.65, "over_the_lowest_form_eV": {"r²SCAN": 0.48}}, {"form": "G", "Pd": {"height_A": 0.52, "neighbours_A": {"Rh": [2.46, 2.62, 2.62, 2.66, 2.69, 2.72, 2.76, 2.81, 3.1, 3.27]}, "next_atom_beyond_those_A": 3.73, "Voronoi_volume_A3": 17.1, "from_the_nearest_Rh_site_A": 0.1, "Bader_charge_e": -0.11}, "emptiest_Rh_site_before_it_was_emptied": {"height_A": 0.99, "neighbours_A": {"Rh": [2.7, 2.7, 2.72, 2.72, 2.72, 2.72, 2.73, 2.73, 2.73, 2.77]}, "next_atom_beyond_those_A": 3.31, "Voronoi_volume_A3": 16.0}, "nearest_atom_to_that_site_now_A": 2.61, "Pd_to_that_A": 2.61, "over_the_lowest_form_eV": {"r²SCAN": 0.48}}, {"form": "H", "Pd": {"height_A": 0.57, "neighbours_A": {"Rh": [2.48, 2.61, 2.63, 2.63, 2.65, 2.72, 2.72, 2.75, 2.76]}, "next_atom_beyond_those_A": 3.2, "Voronoi_volume_A3": 14.8, "from_the_nearest_Rh_site_A": 0.02, "Bader_charge_e": -0.16}, "emptiest_Rh_site_before_it_was_emptied": {"height_A": 0.58, "neighbours_A": {"Rh": [2.45, 2.59, 2.59, 2.6, 2.61, 2.7, 2.7, 2.72, 2.72]}, "next_atom_beyond_those_A": 3.22, "Voronoi_volume_A3": 14.4}, "nearest_atom_to_that_site_now_A": 2.26, "Pd_to_that_A": 3.8, "over_the_lowest_form_eV": {"r²SCAN": 0.52}}], "lowest_form_over_the_lowest_state_of_Pd_here_eV": {"r²SCAN": 1.29, "PBEsol": 1.41, "RPBE": 1.16}, "main_hops": [{"hop": 1, "between_forms": ["D", "F"], "atoms_that_move_A": [["Pd", 2.42]], "Pd_at_the_top": {"height_A": 0.56, "neighbours_A": {"Rh": [2.48, 2.53, 2.56, 2.69, 2.71, 2.88, 3.07]}, "next_atom_beyond_those_A": 3.21, "Voronoi_volume_A3": 18.5, "Bader_charge_e": -0.07}, "top_over_its_two_ends_eV": {"r²SCAN": [0.71, 0.36]}, "top_over_the_lowest_form_eV": {"r²SCAN": 0.84}}, {"hop": 2, "between_forms": ["one that isn't listed", "one that isn't listed"], "atoms_that_move_A": [["Rh", 2.63]], "Rh_at_the_top": {"height_A": 1.59, "neighbours_A": {"Rh": [2.44, 2.5, 2.52, 2.61, 2.66, 2.79, 2.88, 3.01]}, "next_atom_beyond_those_A": 3.2, "Voronoi_volume_A3": 16.9, "Bader_charge_e": 0.04}, "top_over_the_lowest_form_eV": {"r²SCAN": 1.12}}, {"hop": 3, "between_forms": ["one that isn't listed", "one that isn't listed"], "atoms_that_move_A": [["Rh", 2.64]], "Rh_at_the_top": {"height_A": 1.59, "neighbours_A": {"Rh": [2.44, 2.5, 2.51, 2.63, 2.66, 2.79, 2.86, 3.02]}, "next_atom_beyond_those_A": 3.2, "Voronoi_volume_A3": 16.8, "Bader_charge_e": 0.04}, "top_over_the_lowest_form_eV": {"r²SCAN": 1.13}}, {"hop": 4, "between_forms": ["F", "H"], "atoms_that_move_A": [["Rh", 2.64]], "Rh_at_the_top": {"height_A": 0.56, "neighbours_A": {"Rh": [2.44, 2.51, 2.52, 2.66, 2.68, 2.83], "Pd": [3.0]}, "next_atom_beyond_those_A": 3.26, "Voronoi_volume_A3": 18.0, "Bader_charge_e": 0.02}, "top_over_its_two_ends_eV": {"r²SCAN": [0.67, 0.63]}, "top_over_the_lowest_form_eV": {"r²SCAN": 1.15}}, {"hop": 5, "between_forms": ["E", "F"], "atoms_that_move_A": [["Rh", 2.58]], "Rh_at_the_top": {"height_A": 0.17, "neighbours_A": {"Rh": [2.4, 2.5, 2.56, 2.69, 2.75, 2.82]}, "next_atom_beyond_those_A": 3.07, "Voronoi_volume_A3": 18.2, "Bader_charge_e": 0.03}, "top_over_its_two_ends_eV": {"r²SCAN": [0.69, 0.68]}, "top_over_the_lowest_form_eV": {"r²SCAN": 1.15}}, {"hop": 6, "between_forms": ["G", "H"], "atoms_that_move_A": [["Rh", 2.65]], "Rh_at_the_top": {"height_A": 0.15, "neighbours_A": {"Rh": [2.41, 2.5, 2.58, 2.66, 2.79, 2.83], "Pd": [2.97]}, "next_atom_beyond_those_A": 3.24, "Voronoi_volume_A3": 18.2, "Bader_charge_e": 0.04}, "top_over_its_two_ends_eV": {"r²SCAN": [0.68, 0.65]}, "top_over_the_lowest_form_eV": {"r²SCAN": 1.16}}], "lowest_route_along_[001]": {"hops_in_a_repeat": 12, "repeat_A": {"[001]": 3.8, "[1-30]": 0.0}, "highest_hop": 5, "migration_barrier_eV": {"r²SCAN": 1.15, "PBEsol": 1.22, "RPBE": 1.07}}, "lowest_route_along_[1-30]": {"hops_in_a_repeat": 12, "repeat_A": {"[001]": 0.0, "[1-30]": 6.01}, "highest_hop": 6, "migration_barrier_eV": {"r²SCAN": 1.16, "PBEsol": 1.23, "RPBE": 1.06}}}, {"defect": "Pd as an interstitial, or on a site beside an interstitial Rh atom", "searched": {"PET-MAD": {"starts": 147, "forms": 44, "paths": 679}, "r²SCAN": {"forms": 13, "paths": 16, "further_tops_looked_at": 17}}, "forms": [{"form": "A", "Pd": {"height_A": 2.61, "neighbours_A": {"Rh": [2.71, 2.73, 2.73, 2.77, 2.77, 2.83, 2.84, 2.86, 2.9, 2.9, 2.93, 3.22, 3.22]}, "next_atom_beyond_those_A": 3.75, "Voronoi_volume_A3": 16.5, "from_the_nearest_Rh_site_A": 0.28, "Bader_charge_e": -0.04}, "Rh_atom_farthest_off_a_site": {"height_A": 1.19, "neighbours_A": {"Rh": [2.44, 2.5, 2.51, 2.54, 2.61, 2.72, 2.73, 2.73, 3.07], "Pd": [2.84]}, "next_atom_beyond_those_A": 3.37, "Voronoi_volume_A3": 14.4, "from_the_nearest_Rh_site_A": 1.5}, "Pd_to_that_A": 2.84, "host_atoms_well_off_their_sites": 4, "over_the_lowest_form_eV": {"r²SCAN": 0.0}}, {"form": "B", "Pd": {"height_A": 1.21, "neighbours_A": {"Rh": [2.48, 2.52, 2.55, 2.55, 2.63, 2.67, 2.79, 2.81, 2.88, 3.09]}, "next_atom_beyond_those_A": 3.41, "Voronoi_volume_A3": 14.9, "from_the_nearest_Rh_site_A": 1.48, "Bader_charge_e": -0.1}, "host_atoms_well_off_their_sites": 3, "over_the_lowest_form_eV": {"r²SCAN": 0.21}}, {"form": "C", "Pd": {"height_A": 0.12, "neighbours_A": {"Rh": [2.55, 2.56, 2.58, 2.67, 2.73, 2.74, 2.75, 2.76, 2.82, 2.88]}, "next_atom_beyond_those_A": 3.22, "Voronoi_volume_A3": 15.2, "from_the_nearest_Rh_site_A": 1.04, "Bader_charge_e": -0.06}, "Rh_atom_farthest_off_a_site": {"height_A": 1.21, "neighbours_A": {"Rh": [2.46, 2.49, 2.52, 2.52, 2.61, 2.63, 2.75, 2.8, 2.84, 3.07]}, "next_atom_beyond_those_A": 3.37, "Voronoi_volume_A3": 14.4, "from_the_nearest_Rh_site_A": 1.49}, "Pd_to_that_A": 4.06, "host_atoms_well_off_their_sites": 3, "over_the_lowest_form_eV": {"r²SCAN": 0.24}}, {"form": "D", "Pd": {"height_A": 1.81, "neighbours_A": {"Rh": [2.56, 2.59, 2.64, 2.65, 2.65, 2.67, 2.74, 2.74, 2.76, 2.76, 2.78, 2.78]}, "next_atom_beyond_those_A": 3.66, "Voronoi_volume_A3": 13.8, "from_the_nearest_Rh_site_A": 0.05, "Bader_charge_e": -0.07}, "Rh_atom_farthest_off_a_site": {"height_A": 1.22, "neighbours_A": {"Rh": [2.45, 2.49, 2.51, 2.51, 2.62, 2.65, 2.74, 2.77, 2.83]}, "next_atom_beyond_those_A": 3.11, "Voronoi_volume_A3": 14.4, "from_the_nearest_Rh_site_A": 1.47}, "Pd_to_that_A": 4.31, "host_atoms_well_off_their_sites": 4, "over_the_lowest_form_eV": {"r²SCAN": 0.42}}], "lowest_form_over_the_lowest_state_of_Pd_here_eV": {"r²SCAN": 1.09, "PBEsol": 1.16, "RPBE": 0.98}, "main_hops": [{"hop": 1, "between_forms": ["one that isn't listed", "B"], "atoms_that_move_A": [["Rh", 1.18], ["Rh", 1.12]], "Rh_at_the_top": {"height_A": 1.57, "neighbours_A": {"Rh": [2.45, 2.46, 2.47, 2.54, 2.61, 2.71, 2.88, 3.02], "Pd": [2.48]}, "next_atom_beyond_those_A": 3.13, "Voronoi_volume_A3": 14.1, "Bader_charge_e": 0.01}, "top_over_the_lowest_form_eV": {"r²SCAN": 0.53}}, {"hop": 2, "between_forms": ["D", "B"], "atoms_that_move_A": [["Rh", 1.66], ["Rh", 1.63], ["Pd", 1.5], ["Rh", 1.43], ["Rh", 1.22], ["Rh", 1.18], ["Rh", 1.17]], "Pd_at_the_top": {"height_A": 1.74, "neighbours_A": {"Rh": [2.48, 2.48, 2.5, 2.55, 2.61, 2.66, 2.68, 2.78, 2.98]}, "next_atom_beyond_those_A": 3.22, "Voronoi_volume_A3": 14.6, "Bader_charge_e": -0.09}, "top_over_its_two_ends_eV": {"r²SCAN": [0.2, 0.42]}, "top_over_the_lowest_form_eV": {"r²SCAN": 0.62}}, {"hop": 3, "between_forms": ["one that isn't listed", "B"], "atoms_that_move_A": [["Rh", 1.64], ["Pd", 1.61], ["Rh", 1.48], ["Rh", 1.42], ["Rh", 1.2], ["Rh", 1.19], ["Rh", 1.19]], "Pd_at_the_top": {"height_A": 1.04, "neighbours_A": {"Rh": [2.43, 2.44, 2.45, 2.56, 2.59, 2.6, 2.74, 2.77]}, "next_atom_beyond_those_A": 3.09, "Voronoi_volume_A3": 14.3, "Bader_charge_e": -0.09}, "top_over_the_lowest_form_eV": {"r²SCAN": 0.62}}, {"hop": 4, "between_forms": ["C", "B"], "atoms_that_move_A": [["Rh", 1.73], ["Pd", 1.73], ["Rh", 1.47], ["Rh", 1.46], ["Rh", 1.25], ["Rh", 1.21], ["Rh", 1.19]], "Pd_at_the_top": {"height_A": 0.14, "neighbours_A": {"Rh": [2.47, 2.52, 2.52, 2.63, 2.63, 2.65, 2.68, 2.8, 2.8, 2.8]}, "next_atom_beyond_those_A": 3.48, "Voronoi_volume_A3": 14.4, "Bader_charge_e": -0.11}, "top_over_its_two_ends_eV": {"r²SCAN": [0.46, 0.49]}, "top_over_the_lowest_form_eV": {"r²SCAN": 0.69}}], "lowest_route_along_[001]": {"hops_in_a_repeat": 4, "repeat_A": {"[001]": 3.8, "[1-30]": 0.0}, "highest_hop": 2, "migration_barrier_eV": {"r²SCAN": 0.62, "PBEsol": 0.58, "RPBE": 0.57}}, "lowest_route_along_[1-30]": {"hops_in_a_repeat": 6, "repeat_A": {"[001]": 0.0, "[1-30]": 6.01}, "highest_hop": 4, "migration_barrier_eV": {"r²SCAN": 0.69, "PBEsol": 0.73, "RPBE": 0.67}}}], "result": {"in the perfect crystal": {"carried_in_r²SCAN_by": "Pd in place of Rh, with one Rh vacancy", "activation_energy_eV": {"r²SCAN": 3.57, "PBEsol": 3.94, "RPBE": 3.31}}, "along [001]": {"carried_in_r²SCAN_by": "Pd as an interstitial, or on a site beside an interstitial Rh atom", "activation_energy_eV": {"r²SCAN": 1.71, "PBEsol": 1.74, "RPBE": 1.55}}, "along [1-30]": {"carried_in_r²SCAN_by": "Pd as an interstitial, or on a site beside an interstitial Rh atom", "activation_energy_eV": {"r²SCAN": 1.78, "PBEsol": 1.89, "RPBE": 1.66}}, "segregation_energy_eV_negative_if_bound": {"r²SCAN": -0.38, "PBEsol": -0.36, "RPBE": -0.36}, "easiest_top_over_the_lowest_state_in_the_perfect_crystal_eV": {"r²SCAN": 1.33, "PBEsol": 1.38, "RPBE": 1.19}, "easiest_direction_less_the_perfect_crystal_eV": {"r²SCAN": -1.85, "PBEsol": -2.2, "RPBE": -1.76}, "agreement": "The methods agree on the sign. In r²SCAN, PBEsol and RPBE the activation energy is lower along the boundary. They span 0.44 eV, or 20% of the largest.", "with_the_segregation_energy_counted": {"about": "That difference plus the segregation energy is the change in the activation energy of the flux of Pd, while it's dilute and in equilibrium with the perfect crystal. A strongly bound one soon fills its sites, and then gains less.", "easiest_direction_less_the_perfect_crystal_eV": {"r²SCAN": -2.23, "PBEsol": -2.56, "RPBE": -2.11}, "agreement": "The methods agree on the sign. In r²SCAN, PBEsol and RPBE that flux has a lower activation energy along the boundary. They span 0.45 eV, or 18% of the largest."}, "second_code": "On the same structures and the relaxations' k-points, r²SCAN gives the easiest route a migration barrier of 0.64 eV in our DFT code and 0.63 eV in VASP, 0% apart.", "log10_rates": {"about": "The common logarithm of (kT/h) exp(−E/kT), per second, with that activation energy as E. The prefactor is assumed, and entropies and correlation are left out, so it may be off by a few powers of ten.", "at_100_C": {"easiest direction": {"r²SCAN": -10.2, "PBEsol": -10.6, "RPBE": -8.0, "spread": 2.6}, "perfect crystal": {"r²SCAN": -35.3, "PBEsol": -40.3, "RPBE": -31.8, "spread": 8.5}}, "at_400_C": {"easiest direction": {"r²SCAN": 0.3, "PBEsol": 0.1, "RPBE": 1.5, "spread": 1.4}, "perfect crystal": {"r²SCAN": -13.6, "PBEsol": -16.4, "RPBE": -11.6, "spread": 4.8}}}}, "structures": {"of": "Pd as an interstitial, or on a site beside an interstitial Rh atom, at the boundary, relaxed in r²SCAN", "cell_A": [[7.6012, 6.0093, 0.0], [-7.6012, 6.0093, 0.0], [0.0, 0.0, 23.541]], "boundary_at_z_A": 11.77, "symbols": "Rh Rh Rh Rh Rh Rh Rh Rh Rh Rh Rh Rh Rh Rh Rh Rh Rh Rh Rh Rh Rh Rh Rh Rh Rh Rh Rh Rh Rh Rh Rh Rh Rh Rh Rh Rh Rh Rh Rh Rh Rh Rh Rh Rh Rh Rh Rh Rh Rh Rh Rh Rh Rh Rh Rh Rh Rh Rh Rh Rh Rh Rh Rh Rh Rh Rh Rh Rh Rh Rh Rh Rh Rh Rh Rh Rh Rh Rh Rh Rh Rh Rh Rh Rh Rh Rh Rh Rh Rh Rh Rh Rh Rh Rh Rh Rh Rh Rh Rh Rh Rh Rh Rh Rh Rh Rh Rh Rh Rh Rh Rh Rh Rh Rh Rh Rh Rh Rh Rh Rh Rh Rh Rh Rh Rh Rh Rh Rh Rh Rh Rh Rh Rh Rh Rh Rh Rh Rh Rh Rh Rh Rh Rh Rh Rh Rh Rh Rh Rh Rh Rh Rh Pd", "lowest_form_A": [[-1.9, 8.8, 0.58], [-3.8, 6.89, 0.99], [-1.9, 11.11, 1.77], [-1.9, 8.11, 21.77], [-3.8, 9.9, 22.55], [-1.9, 11.8, 22.96], [1.9, 2.79, 0.58], [0.0, 0.88, 0.99], [1.9, 5.11, 1.77], [1.9, 2.1, 21.77], [0.0, 3.89, 22.55], [1.9, 5.79, 22.96], [1.9, 8.8, 0.58], [0.0, 6.89, 0.99], [1.9, 11.11, 1.77], [1.9, 8.11, 21.77], [0.0, 9.9, 22.55], [1.9, 11.8, 22.96], [5.7, 8.8, 0.58], [3.8, 6.89, 0.99], [5.7, 11.11, 1.77], [5.7, 8.11, 21.77], [3.8, 9.9, 22.55], [5.7, 11.8, 22.96], [-3.8, 9.31, 2.24], [-1.9, 7.51, 2.84], [-3.81, 11.7, 3.47], [-1.9, 9.89, 4.09], [-3.79, 8.11, 4.65], [-1.89, 6.31, 5.24], [-3.82, 10.51, 5.86], [-1.91, 8.68, 6.47], [-3.79, 6.9, 7.02], [-1.93, 11.11, 7.61], [-3.8, 9.26, 8.24], [-1.84, 7.47, 8.92], [-3.8, 11.68, 9.49], [-1.99, 9.85, 9.95], [-3.82, 8.06, 10.77], [-2.03, 6.06, 11.19], [-1.94, 9.27, 12.35], [-3.79, 11.1, 12.85], [-1.92, 6.92, 13.53], [-3.81, 8.71, 14.06], [-1.9, 10.52, 14.68], [-3.81, 6.32, 15.28], [-1.92, 8.12, 15.92], [-3.81, 9.92, 16.48], [-1.89, 11.71, 17.07], [-3.81, 7.51, 17.68], [-1.9, 9.32, 18.3], [-3.8, 11.11, 18.87], [-1.9, 6.9, 19.45], [-3.8, 8.7, 20.07], [-1.9, 10.52, 20.7], [-3.8, 6.31, 21.29], [0.0, 3.3, 2.24], [1.9, 1.5, 2.84], [0.0, 5.69, 3.47], [1.9, 3.88, 4.09], [-0.01, 2.1, 4.65], [1.9, 0.31, 5.24], [0.01, 4.5, 5.86], [1.9, 2.69, 6.46], [-0.02, 0.89, 7.02], [1.9, 5.12, 7.67], [-0.0, 3.26, 8.24], [1.9, 1.43, 8.85], [-0.01, 5.67, 9.49], [1.9, 3.78, 9.91], [0.01, 2.05, 10.77], [1.9, -0.01, 11.11], [1.9, 3.24, 12.33], [-0.02, 5.08, 12.85], [1.9, 0.91, 13.48], [0.0, 2.7, 14.06], [1.9, 4.49, 14.66], [0.0, 0.31, 15.28], [1.9, 2.1, 15.88], [0.0, 3.91, 16.48], [1.9, 5.7, 17.05], [0.0, 1.5, 17.68], [1.9, 3.31, 18.29], [-0.0, 5.1, 18.87], [1.9, 0.9, 19.46], [0.0, 2.7, 20.07], [1.9, 4.51, 20.7], [-0.0, 0.3, 21.29], [0.0, 9.31, 2.26], [1.9, 7.51, 2.84], [-0.01, 11.71, 3.47], [1.9, 9.89, 4.1], [0.01, 8.1, 4.67], [1.9, 6.3, 5.26], [-0.01, 10.51, 5.84], [1.9, 8.7, 6.5], [0.01, 6.9, 7.09], [1.9, 11.08, 7.63], [-0.04, 9.31, 8.17], [0.53, 9.7, 10.58], [-0.03, 11.8, 9.34], [3.25, 9.69, 10.57], [-0.02, 7.51, 11.74], [1.9, 5.89, 11.22], [1.9, 9.25, 12.56], [0.0, 11.14, 12.84], [1.9, 6.88, 13.57], [-0.05, 8.74, 14.13], [1.9, 10.54, 14.74], [-0.01, 6.32, 15.29], [1.9, 8.12, 15.92], [-0.01, 9.92, 16.51], [1.9, 11.71, 17.09], [-0.01, 7.51, 17.68], [1.9, 9.32, 18.31], [0.0, 11.12, 18.89], [1.9, 6.89, 19.44], [-0.0, 8.7, 20.07], [1.9, 10.52, 20.7], [0.0, 6.3, 21.28], [3.8, 9.31, 2.26], [5.7, 7.51, 2.84], [3.81, 11.71, 3.47], [5.7, 9.89, 4.09], [3.79, 8.09, 4.67], [5.69, 6.31, 5.24], [3.8, 10.51, 5.84], [5.71, 8.69, 6.46], [3.79, 6.9, 7.09], [5.72, 11.11, 7.61], [3.83, 9.31, 8.17], [5.64, 7.47, 8.92], [3.82, 11.79, 9.34], [5.78, 9.85, 9.95], [3.82, 7.51, 11.73], [5.82, 6.06, 11.19], [5.73, 9.27, 12.35], [3.78, 11.14, 12.84], [5.72, 6.92, 13.53], [3.84, 8.74, 14.13], [5.7, 10.52, 14.68], [3.8, 6.32, 15.29], [5.72, 8.12, 15.92], [3.8, 9.92, 16.51], [5.69, 11.71, 17.07], [3.8, 7.51, 17.68], [5.7, 9.32, 18.3], [3.8, 11.12, 18.89], [5.7, 6.9, 19.45], [3.8, 8.7, 20.07], [5.7, 10.52, 20.7], [3.8, 6.3, 21.28], [1.89, 7.65, 9.16]], "top_of_the_easiest_route_A": [[-1.9, 8.8, 0.58], [-3.8, 6.89, 0.99], [-1.9, 11.11, 1.77], [-1.9, 8.11, 21.77], [-3.8, 9.9, 22.55], [-1.9, 11.8, 22.96], [1.9, 2.79, 0.58], [0.0, 0.88, 0.99], [1.9, 5.11, 1.77], [1.9, 2.1, 21.77], [0.0, 3.89, 22.55], [1.9, 5.79, 22.96], [1.9, 8.8, 0.58], [0.0, 6.89, 0.99], [1.9, 11.11, 1.77], [1.9, 8.11, 21.77], [0.0, 9.9, 22.55], [1.9, 11.8, 22.96], [5.7, 8.8, 0.58], [3.8, 6.89, 0.99], [5.7, 11.11, 1.77], [5.7, 8.11, 21.77], [3.8, 9.9, 22.55], [5.7, 11.8, 22.96], [-3.8, 9.3, 2.25], [-1.91, 7.5, 2.84], [-3.8, 11.7, 3.47], [-1.9, 9.88, 4.08], [-3.82, 8.09, 4.67], [-1.92, 6.29, 5.24], [-3.79, 10.49, 5.84], [-1.87, 8.66, 6.44], [-3.82, 6.87, 7.05], [-1.89, 11.09, 7.63], [-3.73, 9.26, 8.13], [-1.95, 7.45, 8.91], [-3.77, 11.74, 9.4], [-3.71, 7.84, 11.11], [-1.81, 6.03, 11.18], [-1.87, 9.28, 12.36], [-3.81, 11.16, 12.86], [-1.9, 6.95, 13.53], [-3.76, 8.75, 14.08], [-1.89, 10.54, 14.66], [-3.8, 6.35, 15.27], [-1.89, 8.15, 15.91], [-3.79, 9.94, 16.49], [-1.9, 11.74, 17.06], [-3.8, 7.53, 17.67], [-1.9, 9.34, 18.3], [-3.8, 11.13, 18.87], [-1.9, 6.91, 19.45], [-3.8, 8.71, 20.07], [-1.9, 10.52, 20.7], [-3.8, 6.31, 21.28], [-0.0, 3.29, 2.26], [1.9, 1.49, 2.84], [-0.0, 5.68, 3.48], [1.9, 3.87, 4.1], [-0.0, 2.07, 4.68], [1.89, 0.28, 5.25], [-0.01, 4.48, 5.87], [1.88, 2.67, 6.52], [-0.0, 0.88, 7.11], [1.9, 5.06, 7.63], [-0.02, 3.28, 8.29], [1.88, 1.42, 8.95], [-0.0, 5.81, 9.33], [-1.96, 9.81, 9.96], [-0.01, 1.49, 11.67], [1.98, -0.02, 11.19], [1.94, 3.3, 12.46], [0.03, 3.86, 10.88], [1.9, 0.94, 13.52], [-0.01, 2.76, 14.1], [1.92, 4.55, 14.72], [0.0, 0.34, 15.27], [1.9, 2.14, 15.9], [-0.0, 3.93, 16.5], [1.9, 5.73, 17.08], [0.0, 1.52, 17.67], [1.9, 3.32, 18.3], [0.0, 5.12, 18.89], [1.9, 0.9, 19.44], [0.0, 2.7, 20.07], [1.9, 4.51, 20.7], [0.0, 0.3, 21.28], [0.0, 9.31, 2.24], [1.91, 7.5, 2.84], [0.0, 11.7, 3.47], [1.9, 9.88, 4.08], [-0.0, 8.09, 4.62], [1.9, 6.29, 5.24], [-0.0, 10.49, 5.86], [1.86, 8.67, 6.45], [-0.01, 6.89, 7.0], [1.87, 11.09, 7.65], [-0.02, 9.26, 8.26], [1.9, 7.44, 8.87], [-0.02, 11.65, 9.52], [1.89, 9.8, 9.95], [0.02, 5.26, 12.96], [1.85, 6.09, 11.17], [1.9, 9.26, 12.35], [0.0, 11.1, 12.82], [1.91, 6.95, 13.54], [0.01, 8.73, 14.07], [1.9, 10.54, 14.65], [0.0, 6.36, 15.32], [1.89, 8.15, 15.91], [0.0, 9.94, 16.48], [1.9, 11.74, 17.05], [0.0, 7.54, 17.7], [1.9, 9.34, 18.3], [0.0, 11.12, 18.87], [1.9, 6.91, 19.45], [0.0, 8.72, 20.08], [1.9, 10.52, 20.7], [-0.0, 6.31, 21.29], [3.8, 9.3, 2.25], [5.7, 7.5, 2.84], [3.79, 11.69, 3.47], [5.69, 9.88, 4.1], [3.81, 8.09, 4.67], [5.71, 6.29, 5.25], [3.78, 10.49, 5.86], [5.71, 8.68, 6.5], [3.8, 6.88, 7.04], [5.68, 11.09, 7.62], [3.74, 9.25, 8.18], [5.72, 7.46, 8.93], [3.78, 11.68, 9.44], [5.38, 9.8, 9.96], [3.74, 8.0, 10.82], [5.58, 6.04, 11.2], [5.61, 9.28, 12.37], [3.8, 11.16, 12.86], [5.69, 6.95, 13.53], [3.78, 8.75, 14.09], [5.69, 10.56, 14.69], [3.81, 6.35, 15.28], [5.7, 8.15, 15.9], [3.8, 9.94, 16.48], [5.71, 11.73, 17.08], [3.8, 7.53, 17.68], [5.7, 9.33, 18.3], [3.8, 11.13, 18.87], [5.7, 6.91, 19.44], [3.8, 8.71, 20.07], [5.7, 10.52, 20.7], [3.8, 6.31, 21.29], [-0.01, 8.08, 10.78], [2.36, 3.74, 10.03]]}, "notes_on_the_results": {"doubts": ["For Pd as an interstitial, or on a site beside an interstitial Rh atom, at the boundary: its highest hop along [001] moves 7 atoms at once, by 9.8 Å in all, in a cell only 9.7 Å wide, so its barrier may depend on that width.", "For Pd as an interstitial, or on a site beside an interstitial Rh atom, at the boundary: its highest hop along [1-30] moves 7 atoms at once, by 10.0 Å in all, in a cell only 9.7 Å wide, so its barrier may depend on that width."]}, "run_times": ["search for forms and paths on the learned potential PET-MAD, 31 runs (107 to 153 atoms): 2 to 2,401 s each on 8 vCPUs (AMD EPYC, Intel Xeon).", "search for forms and paths on the learned potential PET-MAD, 2 runs (151 to 153 atoms): 3,295 to 3,762 s each on 16 vCPUs (AMD EPYC).", "force constants on the learned potential PET-MAD, from which DFT's optimiser starts, 38 runs (151 to 153 atoms): 42 to 149 s each on 8 vCPUs (AMD EPYC, Intel Xeon).", "r²SCAN relaxations of forms, paths and saddles in our DFT code, 48 runs (151 to 153 atoms): 15 to 170 s each on one H100.", "r²SCAN single point, with a search for lower electronic states, in our DFT code, 29 runs (107 to 153 atoms): 35 to 56 s each on one H100.", "PBEsol stresses of the perfect crystal, for its lattice, in our DFT code (1 atoms): 6 s on 16 vCPUs (AMD EPYC).", "PBEsol single point, with a search for lower electronic states, in our DFT code, 10 runs (151 to 153 atoms): 25 to 28 s each on one H100.", "RPBE stresses of the perfect crystal, for its lattice, in our DFT code (1 atoms): 5 s on 16 vCPUs (AMD EPYC).", "RPBE single point, with a search for lower electronic states, in our DFT code, 10 runs (151 to 153 atoms): 26 to 30 s each on one H100.", "r²SCAN relaxations of forms, paths and saddles in our DFT code, 7 runs (107 to 151 atoms): 203 to 1,959 s each on 8 vCPUs (AMD EPYC, AMD EPYC 9755, Intel Xeon 6975P-C).", "r²SCAN single point, with a search for lower electronic states, in our DFT code, 2 runs (108 to 152 atoms): 39 to 40 s each on one H200.", "PBEsol single point, with a search for lower electronic states, in our DFT code (152 atoms): 24 s on one H200.", "RPBE single point, with a search for lower electronic states, in our DFT code (152 atoms): 23 s on one H200.", "PBEsol single point, with a search for lower electronic states, in our DFT code, 4 runs (107 to 108 atoms): 139 to 616 s each on 8 vCPUs (AMD EPYC, AMD EPYC 9755, Intel Xeon 6975P-C).", "RPBE single point, with a search for lower electronic states, in our DFT code, 4 runs (107 to 108 atoms): 259 to 652 s each on 8 vCPUs (AMD EPYC, AMD EPYC 9755)."]}